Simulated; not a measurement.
{"material": "R-3 CaPdF₆(12-32) on F-43m GaN(110)", "family": "junctions of semiconductors and insulators", "design": {"substrate": "GaN F-43m", "film": "CaPdF6", "fit": 1}, "method": "One abrupt interface between two stoichiometric slabs in vacuum, at 0 K, with the film strained to the substrate. Indices are on the axes of each space group's standard setting. Each crystal was relaxed beforehand in r²SCAN+rVV10 in VASP. The learned potential PET-MAD ranked its faces and endings, and with D3 chose the arrangement, and but for magnetic metals and some other magnets set the film's thinning and inner displacements and each slab's far face, which DFT holds as they are. r²SCAN+rVV10 in our DFT code (PAW, 480 eV, dipole correction) relaxed up to 6 Å on each side of the interface, and the same atoms of each slab alone, for up to three pairs of endings. The values are those of the pair with the highest work of separation less the cost of its two cuts, which is the potential's less what the bare slabs gain in DFT. Band edges are those of the unstrained bulk crystals in HSE06, plus any spin–orbit shift from r²SCAN in VASP, lined up by the atoms' potentials in each slab's middle, and followed to the interface along any field there.", "check_against_measurements": {"summary": "The valence offsets were compared with published measurements on 103 pairs, whatever face was measured, and the conduction offsets on 40, many of them derived from measured gaps. They were 0.91 and 0.93 eV off (root mean square). Half of the valence offsets were within 0.38 eV, but 19 missed by over 1 eV, and the worst by 3.9 eV. Sorted afterwards, those with a face that is said to be made neutral by a partly filled plane, or with a warning of a field, did no better than predicting no change, and those with a gap of over 6 eV were about 1.2 eV off. The work and the dipole are unchecked. About a fifth of the library was added after this comparison: most of its magnets, ordered alloys and semimetals, every crystal of over 24 atoms, and those with Pr, Nd or a noble gas.", "properties": {"valence offset": {"bar": "missed, with a mean error in a change of 0.92 eV, against a bar of 0.35 and 1.76 for predicting no change", "least_change_taken_as_resolved": "0.95 eV"}, "conduction offset": {"bar": "missed, with a mean error in a change of 0.70 eV, against a bar of 0.35 and 1.42 for predicting no change", "least_change_taken_as_resolved": "0.95 eV"}}}, "known_limit": "Our DFT code often warns that a k-mesh, which is shifted off Γ, lacks the crystal's symmetry. For 107 bulk crystals with that warning, the HSE06 gaps were within 0.1 eV of VASP's. Its effect on the slabs is untested.", "warnings": ["Nothing tests how far the two crystals would react in time, or whether this interface could be grown. Other faces, endings or oxygen contents can give very different values."], "caution": "Some of these results are doubtful; see the notes after them.", "substrate": {"formula": "GaN", "space_group": "F-43m", "lattice_lengths_A": [4.497, 4.497, 4.497], "face": "(110)", "cells_in_the_ending": 1, "outer_planes_before_relaxing": "GaN, GaN at 1.6 Å", "on_the_relaxed_bare_face": "each element's outermost atom lies at a depth of 0.0 Å for N and 0.2 Å for Ga", "hse06_gap_eV": 3.0, "r2scan_rvv10_gap_without_spin_orbit_coupling_eV": 2.14, "spin_orbit_coupling_included": true, "bare_ionisation_energy_eV": 6.66, "bare_electron_affinity_eV": 3.66}, "film": {"formula": "CaPdF6", "space_group": "R-3", "lattice_lengths_A": [5.058, 5.058, 14.7], "face": "(12-32)", "cells_in_the_ending": 1, "outer_planes_before_relaxing": "F₂, F at 0.4 Å, CaPd at 1.2 Å, F₂ at 1.7 Å (the cut goes through a plane of F₂, and leaves it partly filled, with F)", "on_the_relaxed_bare_face": "each element's outermost atom lies at a depth of 0.0 Å for F, 1.5 Å for Pd and 2.0 Å for Ca", "note": "The lattice lengths are the unstrained crystal's, and the bare levels the strained film's.", "hse06_gap_eV": 4.43, "r2scan_rvv10_gap_without_spin_orbit_coupling_eV": 2.65, "spin_orbit_coupling_included": true, "bare_ionisation_energy_eV": 10.36, "bare_electron_affinity_eV": 5.93}, "fit": "1 cell of CaPdF₆(12-32) on 5 of GaN(110), with [2-201] along [1-11], in 71.5 Å² and 216 atoms; the film is strained by +4.3% and +2.0% in the plane and −1.2% along its normal", "values": {"valence_offset_eV": -2.79, "conduction_offset_eV": -1.36, "work_of_separation_J_per_m2": 1.65, "shortest_distance_across_A": 1.82, "interface_dipole_eV": 0.91, "alignment": "staggered (type II), with the lower conduction edge in CaPdF₆ and the higher valence edge in GaN"}, "standard_errors": {}, "definitions": {"valence_offset_eV": "The film's valence edge less the substrate's.", "conduction_offset_eV": "The film's conduction edge less the substrate's.", "work_of_separation_J_per_m2": "The energy to part the interface into two relaxed slabs, with the film still strained.", "shortest_distance_across_A": "The shortest distance between an atom of the substrate and one of the film.", "interface_dipole_eV": "How far joining raises the film's levels against the substrate's, from where a common vacuum level puts them."}, "search": ["the learned potential PET-MAD, with D3's dispersion, relaxed 32 placings, and has a work of separation of 1.85 J/m² for this one", "GaN ends, before relaxing and in one cell of its face, in GaN, GaN at 1.6 Å", "CaPdF₆ ends, before relaxing and in one cell of its face, in F₂, F at 0.4 Å, CaPd at 1.2 Å, F₂ at 1.7 Å (the cut goes through a plane of F₂, and leaves it partly filled, with F)"], "other_endings": [], "bonding": "shortest distance across 1.82 Å (F–Ga, the film's atom first); contacts within 1.17 times their covalent radii and 0.7 Å of both atoms' shortest: F–Ga 7.0 per nm² at 1.82–1.88 Å, Pd–N 1.4 per nm² at 2.04 Å", "structure": {"cell_A": [[-6.359, 4.497, 0.0], [-3.18, -8.993, 0.0], [0.0, 0.0, 51.2]], "symbols": "Ga N Ga N Ga N Ga N Ga N Ga N Ga N Ga N Ga N Ga N Ga N Ga N Ga N Ga N Ga N Ga N Ga N Ga N Ga N Ga N Ga N Ga N Ga N Ga N Ga N Ga N Ga N Ga N Ga N Ga N Ga N Ga N Ga N Ga N Ga N Ga N Ga N Ga N Ga N Ga N Ga N Ga N Ga N Ga N Ga N Ga N Ga N Ga N Ga N Ga N Ga N Ga N Ga N Ga N Ga N Ga N Ga N Ga N Ga N Ga N F F F Ca Pd F F F F F F Ca Pd F F F F F F Ca Pd F F F F F F Ca Pd F F F F F F Ca Pd F F F F F F Ca Pd F F F F F F Ca Pd F F F F F F Ca Pd F F F F F F Ca Pd F F F F F F Ca Pd F F F F F F Ca Pd F F F F F F Ca Pd F F F", "substrate_atoms": 120, "positions_from_the_learned_potential_A": [[-4.77, -2.03, 6.73], [-3.18, -1.13, 6.5], [-6.36, -4.48, 8.06], [-4.77, -3.38, 8.1], [-4.77, -2.24, 9.71], [-6.36, -1.11, 9.69], [-6.36, -4.5, 11.28], [-4.77, -3.37, 11.28], [-4.77, -2.25, 12.87], [-6.36, -1.12, 12.87], [-3.18, -4.5, 14.46], [-4.77, -3.37, 14.46], [-4.77, -2.25, 16.05], [-3.18, -1.12, 16.05], [-6.36, -4.5, 17.64], [-4.77, -3.37, 17.64], [-4.77, -2.24, 19.23], [-6.36, -1.12, 19.22], [-6.35, -4.5, 20.84], [-4.77, -3.37, 20.79], [-4.76, -2.24, 22.43], [-6.36, -1.14, 22.4], [-6.37, -4.4, 23.97], [-4.77, -3.47, 23.84], [-4.77, 2.47, 6.73], [-6.36, -5.63, 6.5], [-6.36, 0.02, 8.06], [-4.77, 1.12, 8.1], [-4.77, 2.26, 9.71], [-6.36, 3.38, 9.69], [-6.36, 0.0, 11.28], [-4.77, 1.12, 11.28], [-4.77, 2.25, 12.87], [-6.36, 3.37, 12.87], [-3.18, 0.0, 14.46], [-4.77, 1.12, 14.46], [-4.77, 2.25, 16.05], [-6.36, -5.62, 16.05], [-6.36, 0.0, 17.64], [-4.77, 1.12, 17.64], [-4.77, 2.25, 19.23], [-6.36, 3.37, 19.21], [-6.36, 0.0, 20.83], [-4.77, 1.11, 20.78], [-4.76, 2.24, 22.41], [-6.37, 3.32, 22.34], [-6.39, 0.07, 23.98], [-4.76, 0.96, 23.77], [-1.59, -2.03, 6.73], [-6.36, 3.36, 6.5], [-3.18, -4.48, 8.06], [-1.59, -3.38, 8.1], [-1.59, -2.24, 9.71], [-3.18, -1.11, 9.69], [-3.18, -4.5, 11.28], [-1.59, -3.37, 11.28], [-1.59, -2.25, 12.87], [-3.18, -1.12, 12.87], [-6.36, 0.0, 14.46], [-1.59, -3.37, 14.46], [-1.59, -2.25, 16.05], [-6.36, 3.37, 16.05], [-3.18, -4.5, 17.64], [-1.59, -3.37, 17.64], [-1.59, -2.25, 19.24], [-3.18, -1.12, 19.21], [-3.19, -4.5, 20.81], [-1.6, -3.39, 20.79], [-1.6, -2.28, 22.44], [-3.16, -1.14, 22.39], [-3.19, -4.43, 23.92], [-1.61, -3.48, 23.9], [-4.77, -6.53, 6.73], [-3.18, -5.63, 6.5], [-3.18, 0.02, 8.06], [-1.59, 1.12, 8.1], [-4.77, -6.74, 9.71], [-6.36, -5.61, 9.69], [-3.18, 0.0, 11.28], [-4.77, -7.87, 11.28], [-4.77, -6.74, 12.87], [-6.36, -5.62, 12.87], [-0.0, -0.0, 14.46], [-1.59, 1.12, 14.46], [-4.77, -6.74, 16.05], [-3.18, -5.62, 16.05], [-3.18, 0.0, 17.64], [-4.77, -7.87, 17.64], [-4.77, -6.75, 19.25], [-6.36, -5.62, 19.22], [-3.18, -0.01, 20.83], [-1.59, 1.12, 20.84], [-4.78, -6.75, 22.48], [-6.36, -5.65, 22.4], [-3.21, -0.03, 24.03], [-1.59, 1.01, 24.03], [-7.95, -2.03, 6.73], [-6.36, -1.13, 6.5], [-3.18, -8.98, 8.06], [-7.95, -3.38, 8.1], [-7.95, -2.24, 9.71], [-3.18, -5.61, 9.69], [0.0, 0.0, 11.28], [-7.95, -3.37, 11.28], [-7.95, -2.25, 12.87], [-3.18, -5.62, 12.87], [-6.36, -4.5, 14.46], [-7.95, -3.37, 14.46], [-7.95, -2.25, 16.05], [-6.36, -1.12, 16.05], [0.0, 0.0, 17.64], [-7.95, -3.37, 17.64], [-7.95, -2.25, 19.23], [-3.18, -5.63, 19.21], [-6.36, 4.49, 20.81], [-7.95, -3.38, 20.78], [-7.95, -2.23, 22.41], [-3.2, -5.65, 22.36], [-9.46, -4.51, 23.88], [-7.95, -3.43, 23.82], [-4.54, 0.61, 44.7], [-5.66, -6.7, 43.76], [-2.17, -0.42, 43.78], [-6.71, 3.39, 42.64], [-3.53, 0.8, 43.13], [-9.05, -3.56, 43.02], [-6.85, -1.89, 42.3], [-6.58, -4.54, 42.26], [-4.9, 2.02, 42.51], [-4.49, -0.62, 42.28], [-2.36, 1.0, 41.59], [-4.81, -5.84, 41.69], [-7.83, -3.29, 41.53], [-3.74, -3.83, 41.35], [-1.91, -1.77, 41.25], [-7.4, 0.28, 40.84], [-2.79, -6.57, 40.87], [-8.86, -4.79, 40.71], [-6.64, -3.04, 40.07], [-5.6, -0.96, 40.26], [-2.45, -3.17, 40.07], [-4.54, 1.04, 39.7], [-5.82, -5.92, 39.66], [-1.84, 0.5, 39.17], [-3.82, -2.07, 39.34], [-2.99, -4.58, 38.91], [-1.14, -2.52, 38.84], [-6.37, 3.91, 38.48], [-3.19, 1.66, 38.48], [-8.48, -3.06, 38.11], [-6.57, -1.0, 38.04], [-5.82, -3.57, 37.66], [-4.52, 2.81, 37.71], [-3.77, 0.24, 37.32], [-5.04, -6.69, 37.25], [-3.97, -4.67, 36.88], [-7.15, -2.42, 36.88], [-2.89, -2.65, 36.51], [-0.99, -0.59, 36.44], [-6.59, 1.35, 36.06], [-2.12, -5.77, 36.11], [-7.72, -3.84, 35.72], [-5.82, -1.78, 35.65], [-4.74, 0.24, 35.28], [-1.56, -2.01, 35.29], [-3.67, 2.26, 34.92], [-4.94, -4.67, 34.85], [-4.18, -7.23, 34.47], [-2.89, -0.86, 34.52], [-2.13, -3.42, 34.13], [-6.59, 3.13, 34.05], [-8.69, -3.84, 33.69], [-5.51, -6.09, 33.69], [-7.62, -1.82, 33.32], [-5.72, 0.24, 33.25], [-4.96, -2.32, 32.87], [-6.84, -4.94, 32.92], [-2.91, 1.49, 32.53], [-4.18, -5.45, 32.46], [-3.11, -3.42, 32.09], [-6.29, -1.18, 32.09], [-2.03, -1.4, 31.73], [-3.31, -8.34, 31.66], [-5.73, 2.59, 31.27], [-7.62, -0.03, 31.32], [-6.86, -2.6, 30.94], [-4.96, -0.54, 30.86], [-3.89, 1.43, 30.61], [-0.73, -0.78, 30.5], [-6.2, -5.43, 30.22], [-4.27, -3.32, 30.05], [-3.56, -5.8, 29.69], [-2.06, 0.38, 29.71], [-1.39, -2.12, 29.28], [-8.91, -4.69, 29.22], [-8.11, -2.44, 29.15], [-4.95, -4.73, 28.94], [-7.13, -0.6, 28.3], [-5.2, 1.54, 28.69], [-4.47, -1.01, 28.02], [-6.44, -3.74, 28.16], [-5.63, -6.19, 27.86], [-3.73, -4.03, 27.59], [-2.6, -2.0, 27.31], [-5.72, 0.26, 27.32], [-1.56, -0.1, 26.68], [-8.86, -3.13, 27.19], [-5.9, 3.34, 25.26], [-6.97, 1.55, 26.69], [-6.22, -0.83, 25.71], [-4.36, 1.21, 26.38], [-7.87, -5.48, 27.15], [-4.05, -7.46, 25.85], [-6.34, -5.41, 25.48], [-3.41, -1.33, 25.29], [-3.2, -5.73, 25.25]], "relaxed_positions_A": [[-4.77, -2.03, 6.73], [-3.18, -1.13, 6.5], [-6.36, -4.48, 8.06], [-4.77, -3.38, 8.1], [-4.77, -2.24, 9.71], [-6.36, -1.11, 9.69], [-6.36, -4.5, 11.28], [-4.77, -3.37, 11.28], [-4.77, -2.25, 12.87], [-6.36, -1.12, 12.87], [-3.18, -4.5, 14.46], [-4.77, -3.37, 14.46], [-4.77, -2.25, 16.05], [-3.18, -1.12, 16.05], [-6.36, -4.5, 17.64], [-4.77, -3.37, 17.64], [-4.77, -2.24, 19.22], [-6.36, -1.12, 19.22], [-6.36, -4.5, 20.83], [-4.78, -3.37, 20.79], [-4.77, -2.24, 22.42], [-6.36, -1.13, 22.41], [-6.39, -4.4, 23.98], [-4.79, -3.48, 23.83], [-4.77, 2.47, 6.73], [-6.36, -5.63, 6.5], [-6.36, 0.02, 8.06], [-4.77, 1.12, 8.1], [-4.77, 2.26, 9.71], [-6.36, 3.38, 9.69], [-6.36, 0.0, 11.28], [-4.77, 1.12, 11.28], [-4.77, 2.25, 12.87], [-6.36, 3.37, 12.87], [-3.18, 0.0, 14.46], [-4.77, 1.12, 14.46], [-4.77, 2.25, 16.05], [-6.36, -5.62, 16.05], [-6.36, 0.0, 17.64], [-4.77, 1.12, 17.64], [-4.77, 2.25, 19.22], [-6.36, 3.37, 19.21], [-6.36, -0.0, 20.82], [-4.77, 1.11, 20.78], [-4.77, 2.22, 22.39], [-6.37, 3.3, 22.33], [-6.39, 0.05, 24.02], [-4.77, 0.93, 23.76], [-1.59, -2.03, 6.73], [-6.36, 3.36, 6.5], [-3.18, -4.48, 8.06], [-1.59, -3.38, 8.1], [-1.59, -2.24, 9.71], [-3.18, -1.11, 9.69], [-3.18, -4.5, 11.28], [-1.59, -3.37, 11.28], [-1.59, -2.25, 12.87], [-3.18, -1.12, 12.87], [-6.36, 0.0, 14.46], [-1.59, -3.37, 14.46], [-1.59, -2.25, 16.05], [-6.36, 3.37, 16.05], [-3.18, -4.5, 17.64], [-1.59, -3.37, 17.64], [-1.59, -2.25, 19.23], [-3.18, -1.13, 19.22], [-3.2, -4.5, 20.8], [-1.61, -3.4, 20.79], [-1.6, -2.3, 22.42], [-3.16, -1.14, 22.39], [-3.21, -4.43, 23.93], [-1.61, -3.49, 23.9], [-4.77, -6.53, 6.73], [-3.18, -5.63, 6.5], [-3.18, 0.02, 8.06], [-1.59, 1.12, 8.1], [-4.77, -6.74, 9.71], [-6.36, -5.61, 9.69], [-3.18, 0.0, 11.28], [-4.77, -7.87, 11.28], [-4.77, -6.74, 12.87], [-6.36, -5.62, 12.87], [0.0, 0.0, 14.46], [-1.59, 1.12, 14.46], [-4.77, -6.74, 16.05], [-3.18, -5.62, 16.05], [-3.18, 0.0, 17.64], [-4.77, -7.87, 17.64], [-4.78, -6.75, 19.25], [-6.36, -5.62, 19.23], [-3.18, -0.01, 20.82], [-1.59, 1.12, 20.85], [-4.79, -6.76, 22.49], [-6.37, -5.64, 22.42], [-3.19, -0.03, 24.03], [-1.59, 1.01, 24.04], [-7.95, -2.03, 6.73], [-6.36, -1.13, 6.5], [-3.18, -8.98, 8.06], [-7.95, -3.38, 8.1], [-7.95, -2.24, 9.71], [-3.18, -5.61, 9.69], [0.0, 0.0, 11.28], [-7.95, -3.37, 11.28], [-7.95, -2.25, 12.87], [-3.18, -5.62, 12.87], [-6.36, -4.5, 14.46], [-7.95, -3.37, 14.46], [-7.95, -2.25, 16.05], [-6.36, -1.12, 16.05], [0.0, 0.0, 17.64], [-7.95, -3.37, 17.64], [-7.95, -2.25, 19.22], [-3.19, -5.63, 19.22], [-6.37, 4.49, 20.8], [-7.95, -3.38, 20.79], [-7.97, -2.22, 22.4], [-3.21, -5.64, 22.37], [-9.5, -4.54, 23.86], [-7.99, -3.45, 23.81], [-4.61, 0.63, 44.75], [-5.73, -6.68, 43.82], [-2.24, -0.4, 43.84], [-6.78, 3.41, 42.7], [-3.59, 0.82, 43.19], [-9.11, -3.54, 43.08], [-6.92, -1.87, 42.36], [-6.64, -4.52, 42.31], [-4.96, 2.04, 42.57], [-4.56, -0.6, 42.33], [-2.42, 1.02, 41.64], [-4.88, -5.82, 41.74], [-7.89, -3.27, 41.59], [-3.8, -3.81, 41.4], [-1.97, -1.75, 41.3], [-7.47, 0.3, 40.9], [-2.85, -6.55, 40.92], [-8.93, -4.77, 40.77], [-6.7, -3.02, 40.13], [-5.66, -0.94, 40.31], [-2.51, -3.15, 40.13], [-4.6, 1.06, 39.76], [-5.88, -5.9, 39.71], [-1.9, 0.52, 39.22], [-3.89, -2.05, 39.39], [-3.06, -4.56, 38.96], [-1.21, -2.5, 38.89], [-6.44, 3.93, 38.53], [-3.26, 1.68, 38.53], [-8.54, -3.04, 38.16], [-6.64, -0.98, 38.09], [-5.88, -3.54, 37.71], [-4.59, 2.83, 37.76], [-3.83, 0.26, 37.37], [-5.11, -6.67, 37.3], [-4.03, -4.65, 36.94], [-7.21, -2.4, 36.94], [-2.96, -2.63, 36.57], [-1.05, -0.57, 36.5], [-6.65, 1.37, 36.12], [-2.18, -5.75, 36.17], [-7.78, -3.82, 35.78], [-5.88, -1.76, 35.7], [-4.81, 0.27, 35.34], [-1.62, -1.99, 35.34], [-3.73, 2.28, 34.97], [-5.01, -4.65, 34.9], [-4.25, -7.21, 34.52], [-2.95, -0.84, 34.57], [-2.2, -3.4, 34.18], [-6.65, 3.15, 34.11], [-8.76, -3.82, 33.74], [-5.58, -6.07, 33.75], [-7.68, -1.8, 33.38], [-5.78, 0.26, 33.31], [-5.02, -2.3, 32.92], [-6.91, -4.92, 32.98], [-2.97, 1.51, 32.59], [-4.25, -5.43, 32.51], [-3.17, -3.4, 32.15], [-6.35, -1.16, 32.15], [-2.1, -1.38, 31.78], [-3.37, -8.32, 31.71], [-5.8, 2.61, 31.33], [-7.68, -0.01, 31.38], [-6.93, -2.57, 30.99], [-5.02, -0.52, 30.92], [-3.95, 1.46, 30.59], [-0.78, -0.76, 30.55], [-6.17, -5.47, 30.28], [-4.33, -3.34, 30.18], [-3.52, -5.8, 29.77], [-2.09, 0.4, 29.78], [-1.4, -2.1, 29.35], [-8.98, -4.63, 29.3], [-8.08, -2.4, 29.09], [-4.93, -4.75, 29.01], [-7.09, -0.59, 28.37], [-5.09, 1.73, 28.71], [-4.39, -1.01, 28.07], [-6.41, -3.79, 28.24], [-5.51, -6.18, 27.88], [-3.7, -4.02, 27.71], [-2.56, -1.99, 27.29], [-5.68, 0.25, 27.34], [-1.44, -0.14, 26.7], [-8.73, -3.21, 27.19], [-5.87, 3.28, 25.19], [-6.96, 1.55, 26.72], [-6.24, -0.91, 25.63], [-4.28, 1.19, 26.39], [-7.89, -5.56, 27.12], [-3.94, -7.5, 25.84], [-6.34, -5.36, 25.52], [-3.36, -1.33, 25.3], [-3.23, -5.68, 25.31]], "largest_force_eV_per_A": 0.03}, "notes_on_the_results": {"warnings": ["CaPdF₆'s bare levels, and so the dipole, are those of its partly filled plane, and may be far from a real surface's. So may the line-up, where the crystals hardly bond.", "The joined cell has next to no gap in r²SCAN, so the offsets depend on how the states there are filled.", "The joined cell has rearranged, moving an atom of F in CaPdF₆ by 3.0 Å, and another search could end elsewhere.", "The crystals have begun to react or mix, and the values include that. These atoms have lost at least half of their shortest bonds to their own crystal, and are bonded to the other: 3 F of CaPdF₆ (from Pd to Ga) and 1 Pd of CaPdF₆ (from F to N).", "Alone, the slab of CaPdF₆ has rearranged, moving an atom of F by 1.3 Å. Its bare levels are that slab's, and the work is measured against it."]}, "run_times": ["structure search with the learned potential PET-MAD and D3 (216 atoms): 1,039 s on 16 vCPUs (AMD EPYC).", "r²SCAN+rVV10 potentials and edges of a bulk crystal in our DFT code, 2 runs (2 to 8 atoms): 6 to 11 s each on 16 vCPUs (AMD EPYC, Intel Xeon).", "HSE06 band edges of a bulk crystal in our DFT code, 2 runs (2 to 8 atoms): 4 to 24 s each on 16 vCPUs (AMD EPYC).", "r²SCAN+rVV10 relaxation of a slab in our DFT code, 3 runs (96 to 216 atoms): 91 to 1,534 s each on 16 vCPUs (AMD EPYC, Intel Xeon).", "r²SCAN+rVV10 single point of a slab in our DFT code, 3 runs (96 to 216 atoms): 53 to 310 s each on 16 vCPUs (AMD EPYC, Intel Xeon)."]}